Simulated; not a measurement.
{"property": "nucleation of a metal on a surface: a small cluster, flat against heaped", "metal": "Re", "atoms": 4, "substrate": "bare RuAl(110)", "series": ["Re clusters on bare RuAl(110), by the number of atoms", "Clusters of 4 atoms on bare RuAl(110), by the metal", "Clusters of 4 Re atoms, by the substrate"], "slab": "The slab was cut from the bulk crystal, with 4 atomic layers. The lowest 2 are held at the bulk's places. Its cell has 64 atoms. In r²SCAN+rVV10 this slab is slightly lower with weak magnetic moments, which may be an artefact of the functional.", "method": "Plane-wave PAW DFT, with a dipole correction, a 3×3 k-mesh and 0.15 eV of Gaussian smearing, from which the energies are extrapolated to none. PBEsol (cutoff 420 eV) chose the structures. r²SCAN+rVV10 (450 eV) and RPBE (420 eV) relaxed those again wherever they give a value, with no wider search. All are on r²SCAN+rVV10's lattice. In the DFT code each final energy had a search for lower electronic states with collinear spins, which doesn't try every magnetic order. There is no spin–orbit, zero-point or thermal term, and no vibrations were calculated. The free atom is in each method's lowest state, which needn't be the real atom's.", "search": "The learned potentials PET-MAD-S v1.6.0 and PET-OMat-S v1.0.0 (with D3) and a third one relaxed 470 random, grown and altered starts, and any that split or came within 4.3 Å of its periodic image was dropped. PBEsol at 420 eV on a 2×2 k-mesh shifted off Γ began to relax 16 of their low structures, and went on with 6, of which 2 had the full settings. A potential also chose some of the relaxations' steps, but every structure here ends on DFT's own forces (at most 0.06 eV/Å, or 0.08 in the other relaxed methods).", "definitions": "A cluster is heaped if an atom sits on top of others, or stands over 1.2 Å above one and clearly further from the slab, so an upright one counts. Any other is called flat, and can be tilted, puckered or even three-dimensional. Either may be a saddle. One under which a bond of the slab has parted counts apart, as reacted. Reactions, alloying and defects weren't searched for. But for their difference, the energies are of the lower of flat and heaped, and a positive binding is a gain.", "known_errors": "This method missed our own marks against measurements. In r²SCAN+rVV10, dimers' binding on metals had a median error of 47% (0.09 eV; always guessing the measured median gives 34%), too strong in 6 of 14, with the right sign in 10 of 11 changes over 0.1 eV. Lone atoms' binding, nearly all on metals, had a median error of 26% (0.53 eV; always guessing the measured median gives 15%), too strong in 21 of 26, with the right sign in 48 of 62 changes over 0.1 eV. Whether the flat cluster of six is the lower gave the observed wetting in 50 of 59 pairs, and wrongly said 'wets' in 9 and 'does not wet' in 0, while guessing that metals alone are wetted gets 50. No nitride, silica or passivated face was among these. A search of twice the effort from another seed, on 25 random pairs of this sort, ended over 0.1 eV lower for 8 of 129 structures and as much higher for 1 (by at most 1.2 eV, or 11% of that one's binding against free atoms). It found 6 forms that the first hadn't, and missed 3. With a denser mesh (and a metal one layer thicker) or a wider sheet, the binding per atom of 12 clusters of four against free atoms moved by at most 0.09 eV (2%). Heaped less flat moved by at most 0.11 eV (10% of its mean size), but for one case whose new search missed the lowest heap, by 2.0 eV.", "doubts": ["Some of these results are doubtful; see the notes after them."], "energies_eV": {"heaped less flat, for the whole cluster (positive if flat is lower)": {"PBEsol": 1.95, "r²SCAN+rVV10": 1.92, "RPBE": 1.77}, "binding per atom, against lone adatoms": {"PBEsol": 0.72, "r²SCAN+rVV10": 0.74, "RPBE": 0.78}, "binding of the last atom, against a lone adatom": {"PBEsol": 1.72, "r²SCAN+rVV10": 1.61, "RPBE": 1.7}, "energy per atom over the bulk metal": {"PBEsol": 1.55, "r²SCAN+rVV10": 1.59, "RPBE": 1.4}, "binding per atom, against free atoms": {"PBEsol": 7.24, "r²SCAN+rVV10": 6.37, "RPBE": 5.65}, "binding against two clusters, of 2 and 2 atoms": {"PBEsol": 1.48, "r²SCAN+rVV10": 1.49, "RPBE": 1.36}}, "agreement_on_the_sign": {"heaped less flat, for the whole cluster (positive if flat is lower)": "all 3 methods agree", "binding per atom, against lone adatoms": "all 3 methods agree"}, "structures_in_PBEsol": {"surface_cell_ang": [[11.91, 0.0], [-5.95, 8.42]], "flat": {"shape": "planar", "raised_atoms": 0, "distances_between_neighbours_ang": [2.38, 2.38, 2.45, 2.45], "each_atom's_nearest_in_the_slab_ang": ["Ru 2.48, Al 2.52, Ru 2.63", "Ru 2.48, Al 2.52, Ru 2.63", "Ru 2.48, Al 2.52, Ru 2.63", "Ru 2.48, Al 2.52, Ru 2.63"], "heights_over_the_clean_slab's_highest_atom_but_H_ang": [1.91, 1.91, 1.91, 1.91], "largest_move_of_a_slab_atom_but_H_ang": 0.29, "bader_charge_e": -0.81, "atoms'_Hirshfeld_moments_muB": [0.0, 0.0, 0.0, 0.0], "moment_of_the_cell_muB": 0.0, "work_function_eV": 4.59, "binding_within_the_cluster_lifted_off_and_frozen_eV": 14.05, "binding_of_that_frozen_cluster_to_the_slab_eV": 14.89, "distance_to_its_periodic_image_ang": 7.0, "atoms_from_its_middle_ang": ["Re 1.23 -1.19 0.00", "Re 1.23 1.19 0.00", "Re -1.23 1.19 0.00", "Re -1.23 -1.19 0.00"], "nearest_slab_atoms_ang": ["Ru 0.00 2.13 -1.94", "Ru 0.00 -2.13 -1.94", "Al 1.53 0.00 -2.19", "Al -1.53 0.00 -2.19", "Ru -2.93 2.11 -1.78", "Ru 2.93 -2.11 -1.78", "Ru -2.93 -2.11 -1.78", "Ru 2.93 2.11 -1.78"]}, "heaped": {"shape": "three-dimensional", "raised_atoms": 1, "distances_between_neighbours_ang": [2.37, 2.37, 2.4, 2.58, 2.58, 3.11], "each_atom's_nearest_in_the_slab_ang": ["Ru 2.40, Ru 2.40, Al 2.70", "Ru 2.50, Al 2.58, Al 2.58", "Ru 3.61", "Ru 2.40, Ru 2.40, Al 2.70"], "heights_over_the_clean_slab's_highest_atom_but_H_ang": [1.8, 1.89, 3.56, 1.8], "largest_move_of_a_slab_atom_but_H_ang": 0.23, "bader_charge_e": -0.82, "atoms'_Hirshfeld_moments_muB": [0.0, 0.0, 0.0, 0.0], "moment_of_the_cell_muB": 0.0, "work_function_eV": 4.43, "binding_within_the_cluster_lifted_off_and_frozen_eV": 13.19, "binding_of_that_frozen_cluster_to_the_slab_eV": 13.8, "distance_to_its_periodic_image_ang": 7.7, "atoms_from_its_middle_ang": ["Re -1.55 -0.60 -0.46", "Re 0.00 1.46 -0.37", "Re 0.00 -0.27 1.30", "Re 1.55 -0.60 -0.46"], "nearest_slab_atoms_ang": ["Ru -3.10 -0.82 -2.28", "Ru 3.10 -0.82 -2.28", "Ru 0.00 -0.77 -2.28", "Ru 0.00 3.26 -2.11", "Al 1.69 1.36 -2.31", "Al -1.70 1.36 -2.31", "Al 1.49 -2.91 -2.17", "Al -1.49 -2.91 -2.17"]}}, "lone_adatom": {"binding_against_the_free_atom_eV": {"PBEsol": 6.51, "r²SCAN+rVV10": 5.63, "RPBE": 4.87}, "in_PBEsol": {"each_atom's_nearest_in_the_slab_ang": ["Ru 2.27, Ru 2.27"], "heights_over_the_clean_slab's_highest_atom_but_H_ang": [1.58], "largest_move_of_a_slab_atom_but_H_ang": 0.14, "bader_charge_e": -0.57, "atoms'_Hirshfeld_moments_muB": [0.0], "moment_of_the_cell_muB": 0.0, "work_function_eV": 4.44}}, "free_atom's_unpaired_electrons": {"PBEsol": 5.0, "r²SCAN+rVV10": 5.0, "RPBE": 5.0}, "bulk_metal_cohesive_energy_eV": {"PBEsol": 8.79, "r²SCAN+rVV10": 7.96, "RPBE": 7.04}, "clean_slab_in_PBEsol": {"work_function_eV": 4.78}, "other_runs": "Those of the lone adatom, the clean slab and the other references are in this pair's record of two atoms, and each smaller cluster's in its own.", "notes_on_the_results": {"doubts": ["The program questioned the state or energy of the heaped cluster of 3 in r²SCAN+rVV10 (lower_energy_magnetic_state) and the clean slab in r²SCAN+rVV10 (lower_energy_magnetic_state).", "The clean slab is magnetic in r²SCAN+rVV10, which may be an artefact, and the energies there include whatever of that magnetism the metal quenches."]}, "run_times": ["relaxations with a learned potential, and not DFT, 5 runs (68 atoms): 1 to 11 s each on one shared H100.", "search for a cluster's structures on the learned potential PET-MAD-S v1.6.0 (68 atoms): 341 s on 8 vCPUs (AMD EPYC).", "search for a cluster's structures on the learned potential PET-OMat-S v1.0.0 (68 atoms): 279 s on 8 vCPUs (Intel Xeon).", "PBEsol points of a first look at a cluster, in the DFT code, 8 runs (68 atoms): 11 to 19 s each on one H100.", "PBEsol points of a first look at a cluster (first steps chosen on PET-MAD-S v1.6.0, corrected to them), in the DFT code, 3 runs (68 atoms): 19 s each on one H100.", "PBEsol points of a first look at a cluster (first steps chosen on PET-OMat-S v1.0.0, corrected to them), in the DFT code, 5 runs (68 atoms): 16 to 20 s each on one H100.", "PBEsol points that relax a cluster (first steps chosen on PET-OMat-S v1.0.0, corrected to them), in the DFT code, 2 runs (68 atoms): 24 to 30 s each on one H100.", "PBEsol points that relax a cluster (first steps chosen on PET-MAD-S v1.6.0, corrected to them), in the DFT code (68 atoms): 17 s on one H100.", "PBEsol points that relax a cluster, in the DFT code (68 atoms): 14 s on one H100.", "PBEsol points that relax a cluster, with the search for lower states (first steps chosen on PET-OMat-S v1.0.0, corrected to them), in the DFT code (68 atoms): 24 s on one H100.", "PBEsol points that relax a cluster, with the search for lower states (first steps chosen on PET-MAD-S v1.6.0, corrected to them), in the DFT code (68 atoms): 31 s on one H100.", "r²SCAN+rVV10 points that relax a cluster, with the search for lower states (first steps chosen on PET-OMat-S v1.0.0, corrected to them), in the DFT code (68 atoms): 40 s on one H100.", "RPBE points that relax a cluster, with the search for lower states (first steps chosen on PET-OMat-S v1.0.0, corrected to them), in the DFT code (68 atoms): 23 s on one H100.", "PBEsol single points of a cluster lifted off its slab, with the search for lower states, in the DFT code, 2 runs (4 atoms): 11 to 21 s each on one H100.", "r²SCAN+rVV10 points that relax a cluster, with the search for lower states (first steps chosen on PET-MAD-S v1.6.0, corrected to them), in the DFT code (68 atoms): 49 s on one H100.", "RPBE points that relax a cluster, with the search for lower states (first steps chosen on PET-MAD-S v1.6.0, corrected to them), in the DFT code (68 atoms): 51 s on one H100."]}